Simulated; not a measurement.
{"material": "Pm-3m LuMg(100) on P4₂/nmc ZrO₂(001)", "family": "metals on semiconductors and insulators", "design": {"substrate": "ZrO2 P4_2/nmc", "film": "LuMg", "fit": 1}, "method": "One abrupt interface between two stoichiometric slabs in vacuum, at 0 K, with the film strained to the substrate. Indices are on the axes of each space group's standard setting. Each crystal was relaxed beforehand in r²SCAN+rVV10 in VASP. The learned potential PET-MAD ranked its faces and endings, and with D3 chose the arrangement, and but for magnetic metals and some other magnets set the film's thinning and inner displacements and each slab's far face, which DFT holds as they are. r²SCAN+rVV10 in our DFT code (PAW, 480 eV, dipole correction) relaxed up to 6 Å on each side of the interface, and the same atoms of each slab alone, for up to three pairs of endings. The values are those of the pair with the highest work of separation less the cost of its two cuts, which is the potential's less what the bare slabs gain in DFT. Band edges are those of the unstrained bulk crystals in HSE06, plus any spin–orbit shift from r²SCAN in VASP, lined up by the atoms' potentials in each slab's middle, and followed to the interface along any field there.", "check_against_measurements": {"summary": "The barriers were compared with published measurements on 249 pairs, whatever face was measured and with a pair's two barriers related by its measured gap, and were 0.45 eV off for electrons and 0.53 for holes (root mean square), with the largest misses on wide gaps. Their differences between two substrates under one metal beat predicting none, though for electrons only narrowly without the gaps of over 5 eV, but those between two metals on one substrate didn't: they were 0.44 eV off against 0.38, though 70% of those measured at 0.2 eV or more had the right sign. The works were compared with those of 62 pairs, mostly from liquid drops on ceramics or glass and then raised by 28% (the median by which the solid metals' calculated surface energies exceed their liquids' measured surface tensions), and were 0.76 J/m² too high on average, most of all on nitrides, SiC and diamond, and their differences were worse than predicting none (1.04 against 0.54 J/m²). The dipole is unchecked. Where two metals' barriers were calculated to differ by 0.65 eV or more, the measured difference was typically a third of that, so a ranking of metals is the calculation's, and may not hold in real contacts. The 25 electron barriers that were calculated at 0.6 eV or less, with 1.5 eV or more for holes, were 0.5 eV too low on average. About a fifth of the library was added after this comparison: most of its magnets, ordered alloys and semimetals, every crystal of over 24 atoms, and those with Pr, Nd or a noble gas. Eleven electron barriers with those metals, seven of them Cr's, were then 0.77 eV off, or 0.43 without Cr on BN, which was 2.2 eV too low. Three more were stopped unfinished.", "properties": {"electron barrier": {"bar": "missed, with an error in a change of substrate of 0.63 eV, against a bar of 0.40 and 1.31 for predicting no change", "least_change_taken_as_resolved": "0.65 eV"}, "hole barrier": {"bar": "missed, with an error in a change of substrate of 0.80 eV, against a bar of 0.40 and 1.71 for predicting no change", "least_change_taken_as_resolved": "0.8 eV"}}, "failed": {"a barrier's change between two metals on one substrate": "an error of 0.44 eV, against a bar of 0.40 and 0.38 for predicting no change", "work of separation": "an error in a change of 1.04 J/m², against a bar of 0.45 and 0.54 for predicting no change"}}, "known_limit": "Against measurements of liquid metals on crystals with a gap, this method's works of separation did worse than predicting no change. They are those of ideal, clean faces, and can be many times the measured ones, above all on diamond, SiC and nitrides. Where our DFT code holds a lanthanide's 4f shell in the core, it uses pslibrary's PAW files with an added f projector. That projector was set by agreement with VASP, so a repeat in VASP isn't wholly independent.", "warnings": ["The 4f electrons of Lu are held in the core, as for a trivalent atom, by pslibrary's PAW files with an added f projector that was set by agreement with VASP.", "Nothing tests how far the two crystals would react in time, or whether this interface could be grown. Other faces, endings or oxygen contents can give very different values."], "substrate": {"formula": "ZrO2", "space_group": "P4_2/nmc", "lattice_lengths_A": [3.596, 3.596, 5.201], "face": "(001)", "cells_in_the_ending": 1, "outer_planes_before_relaxing": "O, Zr at 1.0 Å, O at 2.1 Å, O at 2.6 Å", "on_the_relaxed_bare_face": "each element's outermost atom lies at a depth of 0.0 Å for O and 0.9 Å for Zr", "hse06_gap_eV": 5.69, "r2scan_rvv10_gap_without_spin_orbit_coupling_eV": 4.58, "spin_orbit_coupling_included": true, "bare_ionisation_energy_eV": 8.89, "bare_electron_affinity_eV": 3.2}, "film": {"formula": "LuMg", "space_group": "Pm-3m", "lattice_lengths_A": [3.71, 3.71, 3.71], "face": "(100)", "cells_in_the_ending": 1, "outer_planes_before_relaxing": "Lu, Mg at 1.9 Å", "on_the_relaxed_bare_face": "each element's outermost atom lies at a depth of 0.0 Å for Lu and 1.8 Å for Mg", "note": "The lattice lengths are the unstrained crystal's, and the bare levels the strained film's.", "bare_work_function_eV": 3.2}, "fit": "1 cell of LuMg(100) on 1 of ZrO₂(001), with [001] along [100], in 12.9 Å² and 29 atoms; the film is strained by −3.1% and −3.1% in the plane and +3.7% along its normal", "values": {"electron_barrier_eV": 0.86, "hole_barrier_eV": 4.83, "work_of_separation_J_per_m2": 3.23, "shortest_distance_across_A": 2.21, "interface_dipole_eV": -0.86}, "standard_errors": {}, "definitions": {"electron_barrier_eV": "The substrate's conduction edge less the Fermi level.", "hole_barrier_eV": "The Fermi level less the substrate's valence edge.", "work_of_separation_J_per_m2": "The energy to part the interface into two relaxed slabs, with the film still strained.", "shortest_distance_across_A": "The shortest distance between an atom of the substrate and one of the film.", "interface_dipole_eV": "How far joining raises the film's levels against the substrate's, from where a common vacuum level puts them."}, "search": ["the learned potential PET-MAD, with D3's dispersion, relaxed 32 placings of 2 pairs of endings, and has a work of separation of 3.28 J/m² for this one", "ZrO₂ ends, before relaxing and in one cell of its face, in O, Zr at 1.0 Å, O at 2.1 Å, O at 2.6 Å", "LuMg ends, before relaxing and in one cell of its face, in Lu, Mg at 1.9 Å"], "other_endings": [], "bonding": "shortest distance across 2.21 Å (Lu–O, the film's atom first); contacts within 1.17 times their covalent radii and 0.7 Å of both atoms' shortest: Lu–O 15.5 per nm² at 2.21 Å", "structure": {"cell_A": [[3.596, 0.0, 0.0], [0.0, 3.596, 0.0], [0.0, 0.0, 46.08]], "symbols": "O Zr O O Zr O O Zr O O Zr O O Zr O O Zr O O Zr O Mg Lu Mg Lu Mg Lu Mg Lu", "substrate_atoms": 21, "positions_from_the_learned_potential_A": [[1.78, 0.01, 6.78], [1.78, 1.8, 7.73], [3.58, 1.81, 8.67], [1.78, 0.01, 9.4], [3.58, 0.0, 10.37], [3.59, 1.8, 11.38], [1.8, 0.0, 11.98], [1.8, 1.8, 12.99], [0.0, 1.8, 14.03], [1.8, 0.0, 14.55], [0.0, 0.0, 15.59], [0.0, 1.8, 16.63], [1.8, 0.0, 17.15], [1.8, 1.8, 18.19], [0.0, 1.82, 19.28], [1.8, 0.02, 19.78], [0.0, 0.01, 20.78], [0.0, 1.81, 21.87], [1.81, 0.01, 22.38], [1.79, 1.81, 23.34], [3.59, 1.83, 24.49], [1.79, 1.82, 39.3], [3.59, 0.02, 37.32], [1.79, 1.82, 35.4], [3.59, 0.02, 33.52], [1.79, 1.82, 31.6], [3.59, 0.02, 29.74], [1.79, 1.82, 27.86], [3.59, 0.03, 25.79]], "relaxed_positions_A": [[1.78, 0.01, 6.78], [1.78, 1.8, 7.73], [3.58, 1.81, 8.67], [1.78, 0.01, 9.4], [3.58, 0.0, 10.37], [3.59, 1.8, 11.38], [1.8, 0.0, 11.98], [1.8, 1.8, 12.99], [0.0, 1.8, 14.03], [1.8, 0.0, 14.55], [0.0, 0.0, 15.59], [0.0, 1.8, 16.63], [1.8, 0.0, 17.15], [1.8, 1.8, 18.19], [-0.0, 1.8, 19.22], [1.8, 0.01, 19.76], [-0.0, 0.01, 20.79], [0.0, 1.81, 21.82], [1.8, 0.01, 22.38], [1.8, 1.81, 23.37], [3.59, 1.81, 24.44], [1.8, 1.81, 39.46], [3.6, 0.01, 37.48], [1.8, 1.81, 35.57], [3.59, 0.01, 33.69], [1.8, 1.81, 31.77], [3.59, 0.01, 29.88], [1.8, 1.81, 27.87], [3.59, 0.01, 25.72]], "largest_force_eV_per_A": 0.056}, "run_times": ["structure search with the learned potential PET-MAD and D3 (29 atoms): 83 s on 16 vCPUs (AMD EPYC).", "r²SCAN+rVV10 potentials and edges of a bulk crystal in our DFT code (6 atoms): 4 s on 16 vCPUs (AMD EPYC).", "HSE06 band edges of a bulk crystal in our DFT code (6 atoms): 6 s on 16 vCPUs (AMD EPYC).", "r²SCAN+rVV10 relaxation of a slab in our DFT code, 2 runs (8 to 29 atoms): 17 to 383 s each on 16 vCPUs (AMD EPYC, Intel Xeon).", "r²SCAN+rVV10 single point of a slab in our DFT code, 2 runs (8 to 29 atoms): 10 to 89 s each on 16 vCPUs (AMD EPYC).", "r²SCAN+rVV10 relaxation of a slab in our DFT code (21 atoms): 34 s on 16 vCPUs (Intel Xeon).", "r²SCAN+rVV10 single point of a slab in our DFT code (21 atoms): 15 s on 16 vCPUs (AMD EPYC)."]}